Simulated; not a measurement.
{"property": "cleavage with guests", "host": "AlN", "host_structure": "wurtzite", "plane": "(1 0 -1 0)", "guest": "Sb on N sites", "coverage": "1.62 per nm², which is 1 in 4 of the plane's own cells", "series": ["The cleavage of wurtzite AlN on (1 0 -1 0), with guests on N sites, 1 in 4 cells", "The cleavage of wurtzite AlN on (1 0 -1 0), with Sb on N sites"], "definition": "The guests lie in an ordered sheet at the cut. The work of separation is the energy to part the crystal at a cut, per unit area, and so is the sum of the two new faces' energies. The rigid one moves the two sides apart with no atom relaxed, and the traction is its slope with the opening. The relaxed work's change for each guest is the guest's energy on the new face less that in the crystal, which is the segregation energy in Rice and Wang's theory of embrittlement. A negative one weakens the crystal. The number of guests is fixed, as in a fast fracture, and every cell is neutral. The relaxed work takes them from their lowest form in the crystal to their lowest on a face, and the rigid one parts the crystal as it has relaxed around them. The rigid values are those of one cut. The cut one layer further along, or one that leaves the guests on the other half, can be weaker. Other defects of the same atoms in the crystal, such as an interstitial guest beside a vacancy, weren't searched, and may be lower. The z axis is the plane's normal, so a slab's upper face is (1 0 -1 0).", "method": "r²SCAN in VASP 6.6.1 (a patched build), on 64 sites that are 10.8 Å thick, in a cell of 7.96 × 7.96 Å at 77°, with about 12.5 Å of vacuum once they're apart. The learned potential PET-MAD ranked the plane's cuts, of which r²SCAN's lowest was taken, and searched the clean faces for a reconstruction in this cell. It then relaxed the guest from the faces' outermost N sites, and from each sort of N site in the crystal, in 87 relaxations. r²SCAN relaxed the lowest forms, and every value and structure here is DFT's. In the crystal the plane's lattice and the cell's lean were held, and its height relaxed on the coarser mesh, so the traction at no opening isn't quite zero. The guest was given no moment of its own in its relaxations. Proposed forms in which a layer peels off were left out, since in a metastable crystal they begin another phase. So were clean faces on which the search's heat or hard shakes had put an atom on another element's site, or sunk one metal below another, which takes diffusion. The slab's middle, with 16 of its atoms, was held as in the crystal. The rest was relaxed on 8 k-points, and the energy is on 25 k-points, with Gaussian smearing of 0.1 eV and, where its faces differ, a dipole correction. A relaxation had that only if the slab has a gap and its two vacuum levels differ by over 1 eV. The closed cell has the same points in the plane, and its cut was opened by lengthening its third vector, with fewer points along that as it opens. All values are from plane waves to 600 eV and the PAW datasets Al, N_GW_new and Sb_d_GW. Stresses were corrected for the basis's Pulay stress. Moments, parallel on each face, were tried on the atoms that lose bonds, in the rigid cut and in any low slab with a gap under 0.6 eV. A magnetic state is given if it's over 4 meV lower, so where moments are just setting in, a traction can be too high by a few per cent of the peak. PBEsol and r²SCAN+rVV10 repeated the key energies, and the traction at r²SCAN's peak, as single points on its structures, strained to their own lattices, but for r²SCAN+rVV10, which is on r²SCAN's. HSE06 repeated the relaxed work on the unstrained structures and 4 k-points, with r²SCAN's change to the finer mesh added. The other functionals had the starting moments of r²SCAN's magnetic states, and tried no others. Bader's charges are from critic2. Neighbours are listed out to 2.30 Å, or to 1.22 times the nearest one's distance if that is more, and gaps are those on the k-mesh. There is no spin–orbit coupling, zero-point motion or temperature.", "known_errors": "Values of this sort haven't been checked against measurements. In a few tests, a finer k-mesh, a thicker slab or single points in a second code, our DFT code, moved a guest's change in the relaxed work by about 0.01 eV, or under 1% of its cell's work. A harder search of 9 random cases moved none by over 0.01 eV. Those forms are included, but a face, or a guest on a site, may have a lower one too. The changes in the rigid work and the traction depend far more on the guest's form, and on how it lies to the cut: with N in AlN, two equally low forms give the first as 0.0 and −1.0 eV. ", "doubts": ["Some of these results are doubtful; see the notes after them."], "change_in_the_relaxed_work_eV_per_guest": {"r2SCAN": -6.85, "PBEsol": -6.24, "r2SCAN+rVV10": -6.82, "HSE06": -6.67}, "agreement_on_that_change": "The methods agree on the sign. They span 0.61 eV, or 9% of their mean size.", "change_in_the_relaxed_work_percent": {"r2SCAN": -36.7, "PBEsol": -34.3, "r2SCAN+rVV10": -33.7, "HSE06": -37.0}, "change_in_the_rigid_work_eV_per_guest": {"r2SCAN": -3.67, "PBEsol": -3.35, "r2SCAN+rVV10": -3.64}, "change_in_the_peak_traction_percent": {"r2SCAN": -11.9, "PBEsol": -11.4, "r2SCAN+rVV10": -11.6}, "agreement_on_the_traction's_change": "The methods agree on the sign. They span 0.5 percentage points, or 4% of their mean size.", "relaxed_work_of_separation_J_per_m2": {"with_guests": {"r2SCAN": 3.07, "PBEsol": 3.08, "r2SCAN+rVV10": 3.47, "HSE06": 2.94}, "clean": {"r2SCAN": 4.84, "PBEsol": 4.69, "r2SCAN+rVV10": 5.24, "HSE06": 4.67}}, "peak_traction_GPa": {"with_guests": {"r2SCAN": 39.2, "PBEsol": 37.3, "r2SCAN+rVV10": 40.1}, "clean": {"r2SCAN": 44.5, "PBEsol": 42.1, "r2SCAN+rVV10": 45.3}}, "cut": {"bonds_broken_in_the_cell": "8 Al–N of 1.89 Å", "outermost_atoms": "4 Al + 4 N on both faces", "gap_between_its_atomic_planes_ang": 1.79}, "perfect_crystal_r2SCAN": {"space_group": "P6_3mc (186)", "conventional_cell_to_which_the_indices_refer": {"a_ang": 3.105, "c_ang": 4.975, "gamma": 120.0}, "gap_eV": 4.93, "atoms": [{"element": "Al", "neighbours_ang": "3 N at 1.887, 1 N at 1.899", "bader_charge_e": 2.41}, {"element": "N", "neighbours_ang": "3 Al at 1.887, 1 Al at 1.899", "bader_charge_e": -2.41}]}, "guest_in_the_crystal_r2SCAN": {"distance_from_the_cut's_middle_ang": 0.91, "neighbours_ang": "3 Al at 2.365, 1 Al at 2.409", "bader_charge_e": -2.1, "expansion_along_the_normal_ang": 0.21, "gap_eV": 3.12, "starts_on_the_coarser_mesh": [{"start": "one of the search's", "ended": "as the one given"}, {"start": "a shake of the best", "energy_eV": 0.0}], "structure": {"cell_ang": [[6.21, -4.975, 0.0], [6.21, 4.975, 0.0], [0.0, 0.0, 10.969]], "atoms_ang": ["Al 0.000 -0.162 1.327", "N 0.000 -2.025 1.007", "Al 1.604 -2.516 1.869", "N 1.596 -4.383 1.861", "Al 1.585 0.005 3.736", "N 1.560 -1.896 3.668", "Al 3.112 -2.489 4.570", "N 3.066 -4.381 4.573", "Al 3.155 -0.003 6.331", "N 3.115 -1.896 6.366", "Al 4.649 -2.474 7.324", "N 4.576 -4.392 7.233", "Al 4.672 0.151 9.087", "N 4.602 -1.729 9.075", "Al 6.210 -1.885 10.067", "Al 3.085 -0.003 0.915", "N 3.119 -1.911 0.903", "Al 4.681 -2.471 1.841", "N 4.618 -4.392 1.963", "Al 4.662 -0.008 3.645", "N 4.661 -1.905 3.661", "Al 6.210 -2.494 4.581", "N 6.210 -4.395 4.607", "Al 6.210 -0.018 6.357", "N 6.210 -1.922 6.394", "Al 7.771 -2.474 7.324", "N 7.843 -4.392 7.233", "Al 7.747 0.151 9.087", "N 7.818 -1.729 9.075", "Al 9.247 -2.503 10.057", "N 9.385 -4.381 10.070", "Al 6.210 0.137 0.988", "N 6.210 -1.736 0.994", "Al 7.739 -2.471 1.841", "N 7.802 -4.392 1.963", "Al 7.758 -0.008 3.645", "N 7.759 -1.905 3.661", "Al 9.308 -2.489 4.570", "N 9.353 -4.381 4.573", "Al 9.264 -0.003 6.331", "N 9.305 -1.896 6.366", "Al 10.862 -2.503 7.248", "N 10.889 -4.377 7.255", "Al 10.535 -0.171 8.938", "N 10.800 -2.027 9.076", "Al 12.419 -2.387 10.063", "N 12.419 -4.387 10.077", "Al 9.335 -0.003 0.915", "N 9.301 -1.911 0.903", "Al 10.816 -2.516 1.869", "N 10.823 -4.383 1.861", "Al 10.835 0.005 3.736", "N 10.859 -1.896 3.668", "Al 12.419 -2.485 4.568", "N 12.419 -4.392 4.557", "Al 12.419 0.013 6.419", "N 12.419 -1.888 6.378", "Al 13.977 -2.503 7.248", "N 13.949 -4.377 7.255", "Al 14.304 -0.171 8.938", "N 14.039 -2.027 9.076", "Al 15.592 -2.503 10.057", "N 15.454 -4.381 10.070", "Sb 6.210 -4.294 10.084"]}}, "guest_on_a_face_r2SCAN": {"face": "upper", "height_over_the_host's_outermost_atom_ang": 1.35, "neighbours_ang": "1 Al at 2.533, 2 Al at 2.710", "bader_charge_e": -1.81, "slab_gap_eV": 1.62, "ionisation_energy_of_the_highest_filled_level_which_may_be_a_surface_state_eV": {"upper_face": 4.83, "lower_face": 4.29}, "starts_on_the_coarser_mesh": [{"start": "one of the search's", "ended": "as the one given"}, {"start": "one of the search's", "energy_eV": 0.0}, {"start": "a shake of the best", "energy_eV": 0.0}], "structure": {"cell_ang": [[6.21, -4.975, 0.0], [6.21, 4.975, 0.0], [0.0, 0.0, 21.5]], "atoms_ang": ["Al -0.001 0.863 6.564", "N -0.001 -2.385 6.314", "Al 1.552 -1.794 7.028", "N 1.553 -4.876 7.106", "Al 1.552 -0.029 9.016", "N 1.552 -1.898 8.987", "Al 3.104 -2.476 9.835", "N 3.104 -4.375 9.835", "Al 3.104 0.011 11.628", "N 3.104 -1.887 11.628", "Al 4.667 -2.479 12.497", "N 4.672 -4.374 12.542", "Al 4.692 0.066 14.350", "N 4.675 -1.849 14.314", "Al 6.209 -2.420 15.164", "Al 3.104 0.862 6.566", "N 3.104 -2.385 6.313", "Al 4.657 -1.793 7.029", "N 4.657 -4.876 7.104", "Al 4.658 -0.029 9.019", "N 4.657 -1.900 8.987", "Al 6.209 -2.476 9.835", "N 6.209 -4.375 9.835", "Al 6.209 0.011 11.628", "N 6.209 -1.887 11.628", "Al 7.751 -2.479 12.497", "N 7.746 -4.374 12.542", "Al 7.727 0.066 14.350", "N 7.743 -1.849 14.314", "Al 9.304 -2.585 14.955", "N 9.381 -4.329 15.116", "Al 6.209 0.862 6.569", "N 6.209 -2.384 6.313", "Al 7.762 -1.793 7.029", "N 7.761 -4.876 7.104", "Al 7.760 -0.029 9.019", "N 7.761 -1.900 8.987", "Al 9.314 -2.476 9.835", "N 9.314 -4.375 9.835", "Al 9.314 0.011 11.628", "N 9.314 -1.887 11.628", "Al 10.868 -2.496 12.476", "N 10.870 -4.381 12.482", "Al 10.770 0.014 14.397", "N 10.852 -1.862 14.286", "Al 12.419 -2.524 15.026", "N 12.419 -4.303 15.138", "Al 9.314 0.862 6.566", "N 9.314 -2.385 6.313", "Al 10.866 -1.794 7.028", "N 10.866 -4.876 7.106", "Al 10.866 -0.029 9.016", "N 10.866 -1.898 8.987", "Al 12.419 -2.476 9.835", "N 12.419 -4.375 9.835", "Al 12.419 0.011 11.628", "N 12.419 -1.887 11.628", "Al 13.970 -2.496 12.476", "N 13.968 -4.381 12.482", "Al 14.067 0.014 14.397", "N 13.986 -1.862 14.286", "Al 15.533 -2.585 14.955", "N 15.457 -4.329 15.116", "Sb 6.209 -4.565 16.512"]}}, "clean_slab_r2SCAN": {"slab_gap_eV": 3.51, "ionisation_energy_of_the_highest_filled_level_which_may_be_a_surface_state_eV": 5.92, "largest_move_from_the_crystal's_sites_ang": 0.91}, "rigid_opening_with_guests_r2SCAN": {"columns": ["opening_ang", "energy_J_per_m2", "traction_GPa", "gap_eV"], "rows": ["0 | 0.0 | 0.0 | 3.12", "0.25 | 0.514 | 33.8 | 2.73", "0.45 | 1.262 | 39.2 | 2.38", "0.65 | 2.031 | 36.9 | 2.02", "0.9 | 2.87 | 29.9 | 1.59", "1.4 | 3.994 | 15.8 | 0.97", "2.2 | 4.726 | 4.74 | 0.53", "apart | 5.055 | – | 0.42"]}, "rigid_opening_clean_r2SCAN": {"columns": ["opening_ang", "energy_J_per_m2", "traction_GPa", "gap_eV"], "rows": ["0 | 0.0 | 0.0 | 4.93", "0.25 | 0.578 | 38.1 | 4.64", "0.45 | 1.426 | 44.5 | 4.35", "0.65 | 2.302 | 42.3 | 4.01", "0.9 | 3.273 | 35.0 | 3.47", "1.4 | 4.626 | 19.7 | 2.49", "2.2 | 5.569 | 6.28 | 1.83", "apart | 6.005 | – | 1.73"]}, "notes_on_the_results": {"doubts": ["The clean slab's relaxation reaches its held middle, whose bonds changed by up to 1.4% and whose forces reach 0.5 eV/Å. So a thicker slab may give a lower work."]}, "run_times": ["r²SCAN relaxation of the crystal, in VASP (4 atoms): 196 s on 16 vCPUs (AMD EPYC).", "a search of cuts and their faces on the learned potential PET-MAD (16 atoms): 125 s on 16 vCPUs (AMD EPYC).", "r²SCAN relaxation of a slab, in VASP, 2 runs (16 atoms): 266 to 466 s each on 16 vCPUs (AMD EPYC).", "r²SCAN relaxation of a slab, from a shake, in VASP (16 atoms): 495 s on 16 vCPUs (AMD EPYC).", "a search of faces in a wider cell on the learned potential PET-MAD (64 atoms): 728 s on 16 vCPUs (AMD EPYC).", "r²SCAN relaxation of a slab, in VASP, 3 runs (64 atoms): 514 to 3,915 s each on 32 vCPUs (AMD EPYC).", "r²SCAN relaxation of a slab, from a shake, in VASP, 2 runs (64 atoms): 3,745 to 11,788 s each on 32 vCPUs (AMD EPYC).", "a search of a guest's sites on the learned potential PET-MAD (64 atoms): 634 s on 16 vCPUs (AMD EPYC).", "r²SCAN single point of the closed cell, in VASP, 5 runs (64 atoms): 88 to 888 s each on 32 vCPUs (AMD EPYC, Intel Xeon).", "r²SCAN single point of a slab, in VASP, 6 runs (64 atoms): 296 to 2,522 s each on 32 vCPUs (AMD EPYC, Intel Xeon).", "r²SCAN single point of a partly opened cut, in VASP, 12 runs (64 atoms): 334 to 859 s each on 32 vCPUs (AMD EPYC, Intel Xeon).", "PBEsol relaxation of the crystal, in VASP (4 atoms): 38 s on 16 vCPUs (AMD EPYC).", "PBEsol single point of the closed cell, in VASP, 2 runs (64 atoms): 258 to 437 s each on 32 vCPUs (AMD EPYC).", "PBEsol single point of a slab, in VASP, 4 runs (64 atoms): 474 to 723 s each on 32 vCPUs (AMD EPYC).", "PBEsol single point of a partly opened cut, in VASP, 2 runs (64 atoms): 343 to 501 s each on 32 vCPUs (AMD EPYC, Intel Xeon).", "r²SCAN+rVV10 single point of the closed cell, in VASP, 2 runs (64 atoms): 589 to 637 s each on 32 vCPUs (AMD EPYC, Intel Xeon).", "r²SCAN+rVV10 single point of a slab, in VASP, 4 runs (64 atoms): 865 to 1,757 s each on 32 vCPUs (AMD EPYC, Intel Xeon).", "r²SCAN+rVV10 single point of a partly opened cut, in VASP, 2 runs (64 atoms): 528 to 773 s each on 32 vCPUs (AMD EPYC).", "HSE06 single point of the closed cell, in VASP, 2 runs (64 atoms): 988 to 3,366 s each on 32 vCPUs (AMD EPYC, Intel Xeon).", "HSE06 single point of a slab, in VASP, 2 runs (64 atoms): 2,573 to 4,770 s each on 32 vCPUs (AMD EPYC).", "r²SCAN relaxation of the crystal with its guest, in VASP (64 atoms): 1,327 s on 32 vCPUs (Intel Xeon).", "r²SCAN relaxation of the crystal with its guest, from a shake, in VASP (64 atoms): 2,544 s on 32 vCPUs (AMD EPYC)."]}